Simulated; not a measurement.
{"series": "Adsorption of compounds of S on a free monolayer of MoS₂", "what_changes": "the ligands", "about": "These values are gathered from the members' own records, and the series may have further members that aren't given here. A pair of members is compared in the methods that have both. The methods disagree on it if two put it in opposite orders, each by more than any stated margin, and it's otherwise too close to tell if one is within that margin. Signs are counted likewise. A percentage is null where the mean size is within the margin. Agreement between methods doesn't show that they're right.", "quantities": [{"quantity": "adsorption energy, in eV", "methods_and_checks": ["Plane-wave PAW DFT, with one adsorbate in a periodic slab's cell. A learned potential proposed the poses, r²SCAN+rVV10 relaxed the best, and the other functionals took its lowest structure, which they relaxed again on metals and left as it was elsewhere, so another form may be lower in them. Each value is for the lowest structure found in which the adsorbate stays whole, counted from the clean slab and the free adsorbate, and is negative for binding. A member that reacted in every start, or in effect in its lowest structure, is missing. Reactions weren't searched for and no barrier was calculated, so a member with no remark on a lower product may be only metastable too. Members can also differ in their cell, as each one's coverage shows, and unlike surfaces in their slab's thickness and in how fully they're ended."], "members": [{"member": "SOCl2", "note": "0.7 per nm²; no bond to the surface; its class is unchecked against measurements", "r²SCAN+rVV10": -0.36, "rev-vdW-DF2": -0.35, "RPBE-D3": -0.36, "HSE06-D3": -0.55, "ωB97M-V": -0.41}, {"member": "SF4", "note": "0.7 per nm²; no bond to the surface; its class is unchecked against measurements", "r²SCAN+rVV10": -0.28, "rev-vdW-DF2": -0.24, "RPBE-D3": -0.24, "HSE06-D3": -0.34, "ωB97M-V": -0.28}, {"member": "SF6", "note": "0.7 per nm²; no bond to the surface; its class is unchecked against measurements", "r²SCAN+rVV10": -0.22, "rev-vdW-DF2": -0.18, "RPBE-D3": -0.2, "HSE06-D3": -0.26, "ωB97M-V": -0.25}], "agreement": {"margin": 0.05, "all methods": {"on_each_member's_sign": {"agree": 3, "disagree": 0}, "on_each_pair's_order": {"agree": 2, "disagree": 0, "too_close_to_tell": 1}}, "rev-vdW-DF2 against r²SCAN+rVV10": {"on_each_member's_sign": {"agree": 3, "disagree": 0}, "on_each_pair's_order": {"agree": 3, "disagree": 0}, "mean_difference": 0.03, "mean_absolute_difference_as_percent_of_the_mean_size": 10.5, "mean_absolute_difference_in_changes_between_members_as_percent_of_their_mean_size": 21.4}, "RPBE-D3 against r²SCAN+rVV10": {"on_each_member's_sign": {"agree": 3, "disagree": 0}, "on_each_pair's_order": {"agree": 2, "disagree": 0, "too_close_to_tell": 1}, "mean_difference": 0.02, "mean_absolute_difference_as_percent_of_the_mean_size": 7.0, "mean_absolute_difference_in_changes_between_members_as_percent_of_their_mean_size": 28.6}, "HSE06-D3 against r²SCAN+rVV10": {"on_each_member's_sign": {"agree": 3, "disagree": 0}, "on_each_pair's_order": {"agree": 3, "disagree": 0}, "mean_difference": -0.0967, "mean_absolute_difference_as_percent_of_the_mean_size": 33.7, "mean_absolute_difference_in_changes_between_members_as_percent_of_their_mean_size": 107.1}, "ωB97M-V against r²SCAN+rVV10": {"on_each_member's_sign": {"agree": 3, "disagree": 0}, "on_each_pair's_order": {"agree": 2, "disagree": 0, "too_close_to_tell": 1}, "mean_difference": -0.0267, "mean_absolute_difference_as_percent_of_the_mean_size": 9.3, "mean_absolute_difference_in_changes_between_members_as_percent_of_their_mean_size": 35.7}}}]}